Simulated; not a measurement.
{"formula": "Ra2Al2O5", "space_group": "Ima2", "property": "effective masses", "method": {"name": "r²SCAN without spin–orbit coupling or phonons, as the bare bands' conductivity masses, averaged over each edge's carriers at 300 K", "program": "The DFT code and BoltzTraP2 26.3.1"}, "notes": ["A carrier's mass is the harmonic mean over directions.", "The distance to the next band is the least at one k-point, among the states within 0.1 eV of the edge.", "Spin–orbit coupling on its heavy atoms can change the masses markedly.", "Coordinates of k are in the reciprocal axes of the conventional cell.", "The remaining notes are on the crystal's structure and ground state.", "Nearly all the compounds of Ra from which the hull is built are copies of like elements' compounds, so a missing competing phase is likelier than usual.", "The gap in r²SCAN is typically 20 to 30% too narrow, by our tests."], "caution": "Some of these results are doubtful; see the notes after them.", "structure": {"cell": {"a": 14.656, "b": 6.085, "c": 5.891}, "sites": [["Ra", "8c", 0.12, 0.0145, 0], ["Al", "4a", 0, 0, 0.5246], ["Al", "4b", 0.25, 0.586, -0.0059], ["O", "4b", 0.25, 0.7467, 0.2459], ["O", "8c", 0.0066, 0.7349, 0.2269], ["O", "8c", 0.1392, 0.0329, 0.4898]], "relaxed_in": "r²SCAN", "starting_structure": "a guess, made by putting other elements into a known structure and scaling its cell"}, "values": {"electron_mass_mₑ": 0.37, "electron_masses_by_direction_mₑ": {"along a": 0.29, "along b": 0.42, "along c": 0.43}, "electron_density_of_states_mass_mₑ": 0.36, "effective_density_of_conduction_states_at_300_K_per_cm3": 5.5e+18, "conduction_bottom_at": "Γ", "distance_to_the_next_conduction_band_eV": 1.67, "hole_mass_mₑ": 3.1, "hole_masses_by_direction_mₑ": {"along c": 2.5, "along b": 2.5, "along a": 5.2}, "hole_density_of_states_mass_mₑ": 9.5, "effective_density_of_valence_states_at_300_K_per_cm3": 7.3e+20, "valence_top_at": "near k = (0, 0.42, 0.34)", "distance_to_the_next_valence_band_eV": 0.0}, "ground_state": {"method": "r²SCAN", "program": "dft", "energy_above_hull_meV_per_atom": 210, "magnetic_order": "none"}, "notes_on_the_results": {"notes": ["The remaining notes are on the crystal's structure and ground state.", "The crystal's relaxation moved far from the starting structure."], "on_the_method": {"known_error": "We have no test on bands as narrow as its holes', whose masses depend strongly on the functional, and whose real carriers often hop as small polarons, while in our tests the electrons' masses of 12 semiconductors were 8% off HSE06's."}}, "run_times": {"this_property": ["r²SCAN single point with band energies, 2 runs (18 atoms, 32 k-points): 26 s (bands at 1 k-point) and 64 s (bands at 40 k-points) on 4 vCPUs (Intel Xeon).", "r²SCAN single point with band energies, 5 runs (18 atoms, 32 k-points): from 20 s (bands at 136 k-points) to 1.7 min (bands at 320 k-points) on 16 vCPUs, summing to 5.8 min.", "BoltzTraP2, band interpolation and Boltzmann transport (18 atoms, 6 bands, 650 irreducible k-points): 20 s on 4 vCPUs (AMD EPYC).", "Together these used 1.7 vCPU-hours."]}}